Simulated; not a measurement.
{"formula": "RbScP2S6", "space_group": "Fdd2", "property": "band gap", "method": {"name": "HSE06, without phonons or spin–orbit coupling, but for the values that name the coupling", "program": "dft", "known_error": "In our tests on 150 semiconductors to which it gave 1 to 4 eV, HSE06 missed the measured gap by 0.3 eV on average, and was up to about 1 eV too narrow in ionic ones."}, "notes": ["HSE06's band edges were sought on its k-mesh, at points where the ground state's bands lie at or near their edges, and where its own levels pointed to a narrower gap. So a place that symmetry doesn't fix is usually taken from those bands, and is only rough.", "Coordinates of k are in the reciprocal axes of the conventional cell."], "values": {"band_gap_eV": 3.66, "gap_type": "direct", "valence_top_at": "near k = (0.49, 0.37, 0)", "conduction_bottom_at": "near k = (0.49, 0.37, 0)", "least_direct_gap_eV": 3.66, "band_gap_with_spin_orbit_eV": 3.65}, "structure": {"cell": {"a": 9.714, "b": 10.701, "c": 22.138}, "sites": [["Rb", "8a", 0, 0, 0], ["Sc", "8a", 0, 0, 0.3544], ["P", "16b", 0.0953, 0.4368, 0.6905], ["S", "16b", 0.0256, 0.2412, 0.3737], ["S", "16b", 0.0379, 0.2578, 0.6746], ["S", "16b", 0.068, 0.2085, 0.5234]], "relaxed_in": "r²SCAN+rVV10", "starting_structure": "a guess, made by putting other elements into another crystal's structure, and relaxing or resizing it with learned potentials"}, "ground_state": {"method": "r²SCAN+rVV10", "program": "dft", "energy_above_hull_meV_per_atom": 11, "band_gap_eV": 2.88, "magnetic_order": "none"}, "notes_on_the_results": {"notes": ["The conduction bands are as low at a point near k = (0.61, 0.25, 0), to within 0.01 eV.", "The gap with spin–orbit coupling is HSE06's, less the 0.01 eV that the coupling takes from the gap in r²SCAN on this structure."]}, "run_times": {"this_property": ["HSE06 single point with band energies (20 atoms, 25 k-points, bands at 6 k-points): 32 s on 32 vCPUs (AMD EPYC).", "r²SCAN single point, 2 runs (20 atoms): 23 s (25 k-points) and 25 s (75 k-points) on 4 vCPUs (Intel Xeon).", "r²SCAN single point with band energies, 3 runs (20 atoms, 25 k-points): from 13 s (bands at 29 k-points) to 16 s (bands at 38 k-points) on 16 vCPUs (AMD EPYC), summing to 44 s.", "r²SCAN+SOC single point with band energies (20 atoms, 25 k-points, with a search for the band edges over many further k-points): 97 s on 16 vCPUs (AMD EPYC).", "Together these used 58 vCPU-minutes.", "Of these, the runs added for a study of the band edges with spin–orbit coupling (methods run: r²SCAN, r²SCAN+SOC) used 41 vCPU-minutes.", "A calculation may also rest on runs that weren't added for it."]}}